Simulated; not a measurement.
{"formula": "Ba4Au", "space_group": "Cm", "property": "orbital make-up of the electronic states", "method": {"name": "r²SCAN, with Löwdin's projections of the states", "program": "our DFT code", "known_error": "In our tests on 61 crystals, our DFT code and VASP agreed within 0.05 eV on a centre and 1 point on a share nine times in ten, but another choice of orbitals often changes a share by 10 to 60% of itself, and typically moves a centre by 0.1 eV, or by 0.3 for an early metal's d and 0.7 for a metal's p."}, "notes": ["Our DFT code projects the states on free atoms' orbitals, made orthogonal by Löwdin's method, and our own script averages over energy, so counts and shares are approximate.", "A shell's centre is the mean energy of the middle 80% of its filled states, over all its element's atoms, and its marks are the means around their 10% and 90% points. Its count includes its share of the bonds, so a formally empty shell has one too.", "Energies are from the Fermi level, and states are counted down to −12 eV, or −17 for Ba 5p. A shell may have gaps between its marks, so its centre is a mean and needn't be a level. Weight in a distant band can pull a mark far out, and the centre too.", "Densities of states are of both spins, and are converged to about 5%, except beside narrow peaks and in dips. Those at the Fermi level are averaged over about 0.1 eV, so beside a steep edge they take in its tail.", "The rest of the states lies in shells that aren't named, such as most elements' outer s, or in no orbital, as between the atoms. Most metals' empty p shells aren't projected on, so their neighbours' counts and shares take in part of that weight.", "The empty d shell of Ba is projected on for the shares, and not for the counts.", "The d shell of Ba is wide enough to take in part of the neighbours' states, so its weight at the Fermi level can be too high.", "These states are calculated without spin–orbit coupling, which would split Au 5d and Ba 5p.", "The remaining notes are on the crystal's structure and ground state.", "The crystal's structure is within 0.1 Å of space group C2/m."], "caution": "The crystal's structure or ground state is in some doubt; see the notes after the results.", "values": {"filled_shells": {"Ba 5p": {"electrons_per_atom": 6.0, "centre_eV": -14.62, "lower_mark_eV": -14.9, "upper_mark_eV": -14.4}, "Au 5d": {"electrons_per_atom": 9.8, "centre_eV": -4.49, "lower_mark_eV": -4.6, "upper_mark_eV": -4.4}}, "states_at_the_fermi_level_per_eV_per_atom": 0.77, "mean_states_per_eV_per_atom_in_ranges_from_the_fermi_level": {"−1.5 to 0 eV": 0.83, "−0.3 to 0 eV": 0.76, "0 to 0.3 eV": 1.01, "0 to 1.5 eV": 1.43}, "shares_at_the_fermi_level_percent": {"Ba 5d": 80, "Au 5d": 1, "the rest": 19}, "states_at_the_fermi_level_per_eV_per_atom_of_its_element": {"Ba 5d": 0.77, "Au 5d": 0.037}}, "structure": {"cell": {"a": 15.465, "b": 4.174, "c": 10.097, "beta": 129.02}, "sites": [["Ba", "2a", 0, 0, 0], ["Ba", "2a", 0.085, 0, 0.6354], ["Ba", "2a", 0.2628, 0, 0.4849], ["Ba", "2a", 0.8218, 0, 0.1477], ["Au", "2a", 0.5426, 0, 0.3187]], "relaxed_in": "r²SCAN", "starting_structure": "a guess, made by putting other elements into a known structure and scaling its cell"}, "ground_state": {"method": "r²SCAN", "program": "our DFT code", "energy_above_hull_meV_per_atom": 25, "magnetic_order": "ferromagnetic", "kind_of_order_is_decided_in_this_method": false}, "notes_on_the_results": {"notes": ["Within 1.5 eV of the Fermi level the density of states, per eV and atom and averaged over about 0.1 eV, is highest (1.98) at +1.40 eV. Within 1.5 eV of the Fermi level it is lowest (0.34) at −1.45 eV.", "The remaining notes are on the crystal's structure and ground state.", "The crystal's relaxation began in space group I4/m with 5 atoms in the primitive cell, and didn't keep that symmetry.", "Another structure of this formula, one from our own calculations in space group I4/mmm, lies 19 meV per atom below the crystal.", "The magnetic order is undecided, since a rougher run with opposed spins, which are slight within the atomic spheres, ended near or below parallel spins and wasn't followed up. DFT often gives a metal weak moments that the real one lacks, so this one's may not be real."]}, "run_times": {"this_property": ["Our DFT code, r²SCAN single point with density of states, 6 runs (5 atoms, 17×17×17 k-mesh for the density of states, spin-polarised): from 8.4 min (9×9×9 k-mesh) to 42 min (14×14×14 k-mesh) on 16 vCPUs, summing to 1.8 h.", "Our DFT code, r²SCAN single point with density of states, 2 runs (5 atoms, 14×14×14 k-mesh, 17×17×17 k-mesh for the density of states, spin-polarised): 25 min each on 32 vCPUs (Intel Xeon).", "Together these used 56 vCPU-hours.", "Of these, the runs added for the analysis of the shells (methods run: r²SCAN) used 29 vCPU-hours.", "Of these, the runs added for the analysis of the Fermi level (methods run: r²SCAN) used 27 vCPU-hours.", "A calculation may also rest on runs that weren't added for it."]}}